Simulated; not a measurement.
{"formula": "Cs3ReH8", "space_group": "I-42m", "property": "effective masses", "method": {"name": "r²SCAN without spin–orbit coupling or phonons, as the bare bands' conductivity masses, averaged over each edge's carriers at 300 K", "program": "The DFT code and BoltzTraP2 26.3.1", "known_error": "We have no test on bands as narrow as its holes', whose masses depend strongly on the functional, and whose real carriers often hop as small polarons, while in our tests the electrons' masses of 12 semiconductors were 8% off HSE06's."}, "notes": ["A carrier's mass is the harmonic mean over directions.", "The distance to the next band is the least at one k-point, among the states within 0.1 eV of the edge.", "A density-of-states mass gives the effective density of states at 300 K, and can lie under the conductivity mass where a band isn't parabolic.", "Coordinates of k are in the reciprocal axes of the conventional cell.", "The remaining notes are on the crystal's structure and ground state.", "The gap in r²SCAN is typically 20 to 30% too narrow, by our tests."], "caution": "Some of these results are doubtful; see the notes after them.", "values": {"electron_mass_mₑ": 1.3, "electron_masses_by_direction_mₑ": {"in the ab plane": 0.89, "along c": 25}, "electron_density_of_states_mass_mₑ": 3.4, "effective_density_of_conduction_states_at_300_K_per_cm3": 1.5e+20, "conduction_bottom_at": "near k = (0, 0, 0.57)", "distance_to_the_next_conduction_band_eV": 0.06, "hole_mass_mₑ": 10, "hole_masses_by_direction_mₑ": {"in the ab plane": 12, "along c": 7.8}, "hole_density_of_states_mass_mₑ": 7.8, "effective_density_of_valence_states_at_300_K_per_cm3": 5.5e+20, "valence_top_at": "Γ", "distance_to_the_next_valence_band_eV": 2.66}, "structure": {"cell": {"a": 6.891, "c": 8.612}, "sites": [["Cs", "2a", 0, 0, 0], ["Cs", "4d", 0, 0.5, 0.25], ["Re", "2b", 0, 0, 0.5], ["H", "8i", 0.1, 0.1, 0.338], ["H", "8i", 0.173, 0.173, 0.5512]], "relaxed_in": "r²SCAN", "starting_structure": "a guess, made by putting other elements into another crystal's structure, and relaxing or resizing it with learned potentials"}, "ground_state": {"method": "r²SCAN", "program": "dft", "energy_above_hull_meV_per_atom": 0, "magnetic_order": "none"}, "notes_on_the_results": {"notes": ["HSE06 puts the conduction bottom at Γ, so the electrons' masses may differ from these."]}, "run_times": {"this_property": ["r²SCAN single point with band energies, 3 runs (12 atoms, 75 k-points): from 7 s (bands at 1 k-point) to 15 s (bands at 40 k-points) on 4 vCPUs (Intel Xeon), summing to 30 s.", "r²SCAN single point with band energies, 4 runs (12 atoms, 75 k-points): from 10 s (bands at 320 k-points) to 18 s (bands at 248 k-points) on 16 vCPUs, summing to 62 s.", "BoltzTraP2, band interpolation and Boltzmann transport (12 atoms, 4 bands, 505 irreducible k-points): 23 s on 4 vCPUs (AMD EPYC).", "Together these used 20 vCPU-minutes."]}}